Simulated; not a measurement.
{"series": "Adsorption of ethyl compounds, EtX, on a free monolayer of MoS₂, beyond DFT", "what_changes": "the head group X", "about": "These values are gathered from the members' own records, and the series may have further members that aren't given here. A pair of members is compared in the methods that have both. The methods disagree on it if two put it in opposite orders, each by more than any stated margin, and it's otherwise too close to tell if one is within that margin. Signs are counted likewise. A percentage is null where the mean size is within the margin. Agreement between methods doesn't show that they're right.", "quantities": [{"quantity": "adsorption energy, in eV", "methods_and_checks": ["Plane-wave PAW DFT, with one adsorbate in a periodic slab's cell. A learned potential proposed the poses, r²SCAN+rVV10 relaxed the best, and the other functionals took its lowest structure, which they relaxed again on metals and left as it was elsewhere, so another form may be lower in them. Each value is for the lowest structure found in which the adsorbate stays whole, counted from the clean slab and the free adsorbate, and is negative for binding. A member that reacted in every start, or in effect in its lowest structure, is missing. Reactions weren't searched for and no barrier was calculated, so a member with no remark on a lower product may be only metastable too. Members can also differ in their cell, as each one's coverage shows, and unlike surfaces in their slab's thickness and in how fully they're ended. The methods beyond DFT are single points on r²SCAN+rVV10's structures. The RPA takes the whole slab and PBEsol's orbitals, and rSE adds renormalised single excitations. A CCSD(T)-corrected value is RPA+rSE's on the slab, or failing that r²SCAN+rVV10's, plus CCSD(T)'s difference from it on a capped cluster."], "members": [{"member": "EtOH", "note": "0.7 per nm²; no bond to the surface; in r²SCAN+rVV10 its class is unchecked against measurements; in RPA+rSE its class is unchecked against measurements", "RPA+rSE": -0.3, "RPA": -0.2, "r²SCAN+rVV10": -0.29, "rev-vdW-DF2": -0.28, "RPBE-D3": -0.3, "HSE06-D3": -0.35, "ωB97M-V": -0.33}, {"member": "EtSH", "note": "0.7 per nm²; no bond to the surface; in r²SCAN+rVV10 its class is unchecked against measurements; in RPA+rSE its class is unchecked against measurements", "RPA+rSE": -0.35, "RPA": -0.25, "r²SCAN+rVV10": -0.33, "rev-vdW-DF2": -0.33, "RPBE-D3": -0.38, "HSE06-D3": -0.48, "ωB97M-V": -0.39}], "agreement": {"margin": 0.05, "all methods": {"on_each_member's_sign": {"agree": 2, "disagree": 0}, "on_each_pair's_order": {"agree": 0, "disagree": 0, "too_close_to_tell": 1}}, "RPA against RPA+rSE": {"on_each_member's_sign": {"agree": 2, "disagree": 0}, "on_each_pair's_order": {"agree": 0, "disagree": 0, "too_close_to_tell": 1}, "mean_difference": 0.1, "mean_absolute_difference_as_percent_of_the_mean_size": 30.8, "mean_absolute_difference_in_changes_between_members_as_percent_of_their_mean_size": null}, "r²SCAN+rVV10 against RPA+rSE": {"on_each_member's_sign": {"agree": 2, "disagree": 0}, "on_each_pair's_order": {"agree": 0, "disagree": 0, "too_close_to_tell": 1}, "mean_difference": 0.015, "mean_absolute_difference_as_percent_of_the_mean_size": 4.6, "mean_absolute_difference_in_changes_between_members_as_percent_of_their_mean_size": null}, "rev-vdW-DF2 against RPA+rSE": {"on_each_member's_sign": {"agree": 2, "disagree": 0}, "on_each_pair's_order": {"agree": 0, "disagree": 0, "too_close_to_tell": 1}, "mean_difference": 0.02, "mean_absolute_difference_as_percent_of_the_mean_size": 6.2, "mean_absolute_difference_in_changes_between_members_as_percent_of_their_mean_size": null}, "RPBE-D3 against RPA+rSE": {"on_each_member's_sign": {"agree": 2, "disagree": 0}, "on_each_pair's_order": {"agree": 0, "disagree": 0, "too_close_to_tell": 1}, "mean_difference": -0.015, "mean_absolute_difference_as_percent_of_the_mean_size": 4.6, "mean_absolute_difference_in_changes_between_members_as_percent_of_their_mean_size": null}, "HSE06-D3 against RPA+rSE": {"on_each_member's_sign": {"agree": 2, "disagree": 0}, "on_each_pair's_order": {"agree": 0, "disagree": 0, "too_close_to_tell": 1}, "mean_difference": -0.09, "mean_absolute_difference_as_percent_of_the_mean_size": 27.7, "mean_absolute_difference_in_changes_between_members_as_percent_of_their_mean_size": null}, "ωB97M-V against RPA+rSE": {"on_each_member's_sign": {"agree": 2, "disagree": 0}, "on_each_pair's_order": {"agree": 0, "disagree": 0, "too_close_to_tell": 1}, "mean_difference": -0.035, "mean_absolute_difference_as_percent_of_the_mean_size": 10.8, "mean_absolute_difference_in_changes_between_members_as_percent_of_their_mean_size": null}}}]}